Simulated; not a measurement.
{"formula": "Y4Pt2Zn5", "space_group": "P2/m", "property": "plasma frequency and Fermi velocity", "method": {"name": "r²SCAN", "program": "The DFT code and BoltzTraP2 26.3.1", "known_error": "In our tests on 28 metals, its plasma frequencies missed the measured ones by 13% in the median and were mostly too high, most of all in the magnets Fe and FeSn, at 1.7 and 2.6 times the measured."}, "notes": ["BoltzTraP2 interpolated the bands from 5148 irreducible k-points. The sums over the Fermi surface are at 300 K, without spin–orbit coupling. The plasma frequency is Drude's, unscreened. All electrons are taken to have one mean free path λ, which isn't calculated. Correlations that make electrons heavier are left out."], "structure": {"cell": {"a": 7.026, "b": 3.626, "c": 9.175, "beta": 93.29}, "sites": [["Y", "2m", 0.2502, 0, 0.5519], ["Y", "2m", 0.3231, 0, 0.1288], ["Pt", "2n", 0.4341, 0.5, 0.3505], ["Zn", "1b", 0, 0.5, 0], ["Zn", "2n", 0.0526, 0.5, 0.2958], ["Zn", "2n", 0.2908, 0.5, 0.8403]], "relaxed_in": "r²SCAN", "starting_structure": "a guess, made by putting other elements into a known structure and scaling its cell"}, "values": {"plasma_frequency_eV": 3.78, "rms_fermi_velocity_1e5_m_per_s": 4.36, "resistivity_times_mean_free_path_1e-16_ohm_m2": 16.4, "lowest_plasma_frequency_eV": 3.27, "highest_plasma_frequency_eV": 4.37, "resistivity_times_mean_free_path_along_best_axis_1e-16_ohm_m2": 13.0, "resistivity_times_mean_free_path_along_worst_axis_1e-16_ohm_m2": 20.3}, "ground_state": {"method": "r²SCAN", "program": "dft", "energy_above_hull_meV_per_atom": 140, "magnetic_order": "none"}, "notes_on_the_results": {"notes": ["The plasma frequency is 4.37 eV along b, 3.62 at 5° from [101] and 3.27 at 20° from [10−1], with a root mean square of 3.78. On their own k-mesh, these sums have 0.61 states per eV and atom at the Fermi level.", "The resistivity times λ is 13.0 × 10⁻¹⁶ Ω m² along b, 17.6 at 2° from [101] and 20.3 at 14° from [10−1], with a harmonic mean of 16.4."]}, "run_times": {"this_property": ["r²SCAN single point with band energies, 13 runs (11 atoms, 192 k-points): from 13 s (bands at 95 k-points) to 50 s (bands at 1,287 k-points) on 16 vCPUs, summing to 6.6 min.", "BoltzTraP2, band interpolation and Boltzmann transport, 4 runs (11 atoms, 10 bands): from 5 s (95 irreducible k-points) to 25 s (1,810 irreducible k-points) on 4 vCPUs (AMD EPYC), summing to 47 s.", "BoltzTraP2, band interpolation and Boltzmann transport (11 atoms, 10 bands, 5,148 irreducible k-points): 57 s on 32 vCPUs (AMD EPYC).", "Together these used 2.3 vCPU-hours."]}}